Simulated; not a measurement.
{"series": "Adsorption of the hydrides of C, N, O and F on fluorinated anatase TiO₂(001), with 4.7 terminal F per nm²", "what_changes": "the element", "about": "These values are gathered from the members' own records, and the series may have further members that aren't given here. A pair of members is compared in the methods that have both. The methods disagree on it if two put it in opposite orders, each by more than any stated margin, and it's otherwise too close to tell if one is within that margin. Signs are counted likewise. A percentage is null where the mean size is within the margin. Agreement between methods doesn't show that they're right.", "quantities": [{"quantity": "adsorption energy, in eV", "methods_and_checks": ["Plane-wave PAW DFT, with one adsorbate in a periodic slab's cell. A learned potential proposed the poses, r²SCAN+rVV10 relaxed the best, and the other functionals took its lowest structure, which they relaxed again on metals and left as it was elsewhere, so another form may be lower in them. Each value is for the lowest structure found in which the adsorbate stays whole, counted from the clean slab and the free adsorbate, and is negative for binding. A member that reacted in every start, or in effect in its lowest structure, is missing. Reactions weren't searched for and no barrier was calculated, so a member with no remark on a lower product may be only metastable too. Members can also differ in their cell, as each one's coverage shows, and unlike surfaces in their slab's thickness and in how fully they're ended."], "members": [{"member": "CH4", "note": "0.8 per nm²; no bond to the surface; its class is unchecked against measurements", "r²SCAN+rVV10": -0.17, "rev-vdW-DF2": -0.13, "RPBE-D3": -0.21, "HSE06-D3": -0.21, "ωB97M-V": -0.18}, {"member": "NH3", "note": "0.8 per nm²; N bonded to the surface's Ti at 2.19 Å, hydrogen-bonded; its class is unchecked against measurements", "r²SCAN+rVV10": -1.33, "rev-vdW-DF2": -1.15, "RPBE-D3": -1.03, "HSE06-D3": -1.16, "ωB97M-V": -1.3}, {"member": "H2O", "note": "0.8 per nm²; O bonded to the surface's Ti at 2.13 Å, hydrogen-bonded; its class is unchecked against measurements", "r²SCAN+rVV10": -1.04, "rev-vdW-DF2": -0.83, "RPBE-D3": -0.66, "HSE06-D3": -0.78, "ωB97M-V": -0.96}, {"member": "HF", "note": "0.8 per nm²; F bonded to the surface's Ti at 2.11 Å, hydrogen-bonded; its class is unchecked against measurements", "r²SCAN+rVV10": -0.65, "rev-vdW-DF2": -0.46, "RPBE-D3": -0.21, "HSE06-D3": -0.34, "ωB97M-V": -0.54}], "agreement": {"margin": 0.05, "all methods": {"on_each_member's_sign": {"agree": 4, "disagree": 0}, "on_each_pair's_order": {"agree": 5, "disagree": 0, "too_close_to_tell": 1}}, "rev-vdW-DF2 against r²SCAN+rVV10": {"on_each_member's_sign": {"agree": 4, "disagree": 0}, "on_each_pair's_order": {"agree": 6, "disagree": 0}, "mean_difference": 0.155, "mean_absolute_difference_as_percent_of_the_mean_size": 19.4, "mean_absolute_difference_in_changes_between_members_as_percent_of_their_mean_size": 13.4}, "RPBE-D3 against r²SCAN+rVV10": {"on_each_member's_sign": {"agree": 4, "disagree": 0}, "on_each_pair's_order": {"agree": 5, "disagree": 0, "too_close_to_tell": 1}, "mean_difference": 0.27, "mean_absolute_difference_as_percent_of_the_mean_size": 36.4, "mean_absolute_difference_in_changes_between_members_as_percent_of_their_mean_size": 39.3}, "HSE06-D3 against r²SCAN+rVV10": {"on_each_member's_sign": {"agree": 4, "disagree": 0}, "on_each_pair's_order": {"agree": 6, "disagree": 0}, "mean_difference": 0.175, "mean_absolute_difference_as_percent_of_the_mean_size": 24.5, "mean_absolute_difference_in_changes_between_members_as_percent_of_their_mean_size": 29.5}, "ωB97M-V against r²SCAN+rVV10": {"on_each_member's_sign": {"agree": 4, "disagree": 0}, "on_each_pair's_order": {"agree": 6, "disagree": 0}, "mean_difference": 0.0525, "mean_absolute_difference_as_percent_of_the_mean_size": 7.2, "mean_absolute_difference_in_changes_between_members_as_percent_of_their_mean_size": 10.6}}}]}